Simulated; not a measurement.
{"series": "Adsorption of the compounds M(OEt)4 on hydroxylated α-Al₂O₃(0001), with 15.3 bridging OH per nm²", "what_changes": "the central atom M", "about": "These values are gathered from the members' own records, and the series may have further members that aren't given here. A pair of members is compared in the methods that have both. The methods disagree on it if two put it in opposite orders, each by more than any stated margin, and it's otherwise too close to tell if one is within that margin. Signs are counted likewise. A percentage is null where the mean size is within the margin. Agreement between methods doesn't show that they're right.", "quantities": [{"quantity": "adsorption energy, in eV", "methods_and_checks": ["Plane-wave PAW DFT, with one adsorbate in a periodic slab's cell. A learned potential proposed the poses, r²SCAN+rVV10 relaxed the best, and the other functionals took its lowest structure, which they relaxed again on metals and left as it was elsewhere, so another form may be lower in them. Each value is for the lowest structure found in which the adsorbate stays whole, counted from the clean slab and the free adsorbate, and is negative for binding. A member that reacted in every start, or in effect in its lowest structure, is missing. Reactions weren't searched for and no barrier was calculated, so a member with no remark on a lower product may be only metastable too. Members can also differ in their cell, as each one's coverage shows, and unlike surfaces in their slab's thickness and in how fully they're ended."], "members": [{"member": "Si(OEt)4", "note": "0.7 per nm²; hydrogen-bonded; its class is unchecked against measurements", "r²SCAN+rVV10": -1.13, "rev-vdW-DF2": -0.99, "RPBE-D3": -1.15, "HSE06-D3": -1.21, "ωB97M-V": -1.19}, {"member": "Ti(OEt)4", "note": "0.7 per nm²; Ti bonded to the surface's O at 2.25 Å, hydrogen-bonded; counted from the monomer, though its vapour can be largely dimers; its class is unchecked against measurements", "r²SCAN+rVV10": -1.61, "rev-vdW-DF2": -1.38, "RPBE-D3": -1.53, "HSE06-D3": -1.71, "ωB97M-V": -1.65}, {"member": "Ge(OEt)4", "note": "0.7 per nm²; Ge bonded to the surface's O at 1.90 Å, hydrogen-bonded; its class is unchecked against measurements", "r²SCAN+rVV10": -1.26, "rev-vdW-DF2": -1.11, "RPBE-D3": -1.11, "HSE06-D3": -1.31, "ωB97M-V": -1.26}, {"member": "Zr(OEt)4", "note": "0.7 per nm²; Zr bonded to the surface's O at 2.33 Å, hydrogen-bonded; counted from the monomer, though its vapour can be largely dimers; its class is unchecked against measurements", "r²SCAN+rVV10": -1.97, "rev-vdW-DF2": -1.72, "RPBE-D3": -1.85, "HSE06-D3": -2.06, "ωB97M-V": -2.0}, {"member": "Hf(OEt)4", "note": "0.7 per nm²; Hf bonded to the surface's O at 2.29 Å, hydrogen-bonded; counted from the monomer, though its vapour can be largely dimers; its class is unchecked against measurements", "r²SCAN+rVV10": -2.02, "rev-vdW-DF2": -1.77, "RPBE-D3": -1.86, "HSE06-D3": -2.1, "ωB97M-V": -2.07}], "agreement": {"margin": 0.05, "all methods": {"on_each_member's_sign": {"agree": 5, "disagree": 0}, "on_each_pair's_order": {"agree": 8, "disagree": 0, "too_close_to_tell": 2}}, "rev-vdW-DF2 against r²SCAN+rVV10": {"on_each_member's_sign": {"agree": 5, "disagree": 0}, "on_each_pair's_order": {"agree": 9, "disagree": 0, "too_close_to_tell": 1}, "mean_difference": 0.204, "mean_absolute_difference_as_percent_of_the_mean_size": 12.8, "mean_absolute_difference_in_changes_between_members_as_percent_of_their_mean_size": 12.9}, "RPBE-D3 against r²SCAN+rVV10": {"on_each_member's_sign": {"agree": 5, "disagree": 0}, "on_each_pair's_order": {"agree": 8, "disagree": 0, "too_close_to_tell": 2}, "mean_difference": 0.098, "mean_absolute_difference_as_percent_of_the_mean_size": 6.6, "mean_absolute_difference_in_changes_between_members_as_percent_of_their_mean_size": 17.3}, "HSE06-D3 against r²SCAN+rVV10": {"on_each_member's_sign": {"agree": 5, "disagree": 0}, "on_each_pair's_order": {"agree": 9, "disagree": 0, "too_close_to_tell": 1}, "mean_difference": -0.08, "mean_absolute_difference_as_percent_of_the_mean_size": 5.0, "mean_absolute_difference_in_changes_between_members_as_percent_of_their_mean_size": 4.4}, "ωB97M-V against r²SCAN+rVV10": {"on_each_member's_sign": {"agree": 5, "disagree": 0}, "on_each_pair's_order": {"agree": 9, "disagree": 0, "too_close_to_tell": 1}, "mean_difference": -0.036, "mean_absolute_difference_as_percent_of_the_mean_size": 2.3, "mean_absolute_difference_in_changes_between_members_as_percent_of_their_mean_size": 5.6}}}]}